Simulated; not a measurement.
{"series": "Clusters of 5 atoms on bare C54-TiSi₂(001)", "what_changes": "the metal", "about": "These values are gathered from the members' own records, and the series may have further members that aren't given here. A pair of members is compared in the methods that have both. The methods disagree on it if two put it in opposite orders, each by more than any stated margin, and it's otherwise too close to tell if one is within that margin. Signs are counted likewise. A percentage is null where the mean size is within the margin. Agreement between methods doesn't show that they're right.", "quantities": [{"quantity": "heaped less flat, for the whole cluster (positive if flat is lower), in eV", "methods_and_checks": ["Slab DFT in our DFT code, on the lowest flat and heaped clusters that a search with learned potentials and DFT found. Each semilocal method relaxed those, and any hybrid's or VASP's values are single points. A positive binding is a gain. One that breaks or much stretches a bond of the slab counts as reacted, and is used only where no other was found, or where most clusters react. A cluster is heaped if an atom sits on top of others, or stands over 1.2 Å above one and clearly further from the slab, so an upright one counts. Any other is called flat, and can be tilted, puckered or even three-dimensional. Either may be a saddle. This method missed our own marks against measurements. In r²SCAN+rVV10, dimers' binding on metals had a median error of 47% (0.09 eV; always guessing the measured median gives 34%), too strong in 6 of 14, with the right sign in 10 of 11 changes over 0.1 eV. Lone atoms' binding, nearly all on metals, had a median error of 26% (0.53 eV; always guessing the measured median gives 15%), too strong in 21 of 26, with the right sign in 48 of 62 changes over 0.1 eV. Whether the flat cluster of six is the lower gave the observed wetting in 50 of 59 pairs, and wrongly said 'wets' in 9 and 'does not wet' in 0, while guessing that metals alone are wetted gets 50. No nitride, silica or passivated face was among these. The search can miss a form's lowest cluster, and the slab, its mesh or a sheet's cell can be too small. A search of twice the effort from another seed, on 25 random pairs whose surface mostly stays intact, ended over 0.1 eV lower for 8 of 129 structures and as much higher for 1 (by at most 1.2 eV, or 11% of that one's binding against free atoms). It found 6 forms that the first hadn't, and missed 3. With a denser mesh (and a metal one layer thicker) or a wider sheet, the binding per atom of 12 clusters of four against free atoms moved by at most 0.09 eV (2%). Heaped less flat moved by at most 0.11 eV (10% of its mean size), but for one case whose new search missed the lowest heap, by 2.0 eV."], "members": [{"member": "Al", "note": "Its own record lists doubts.", "r²SCAN+rVV10": 1.37, "RPBE": 1.05, "PBEsol": 1.33}, {"member": "In", "note": "Its own record lists doubts.", "r²SCAN+rVV10": 0.33, "RPBE": 0.27, "PBEsol": 0.29}, {"member": "Mg", "note": "A reacted structure lies 0.5 eV lower in r²SCAN+rVV10. Its own record lists doubts.", "r²SCAN+rVV10": 0.37, "RPBE": 0.24, "PBEsol": 0.42}, {"member": "Mn", "note": "A reacted structure lies 1.9 eV lower in r²SCAN+rVV10. Its own record lists doubts.", "r²SCAN+rVV10": 0.39, "RPBE": 0.27, "PBEsol": 0.17}, {"member": "Mo", "note": "A reacted structure lies 1.4 eV lower in r²SCAN+rVV10. Its own record lists doubts.", "r²SCAN+rVV10": -0.14, "RPBE": -0.39, "PBEsol": -0.29}, {"member": "Re", "note": "A reacted structure lies 3.4 eV lower in r²SCAN+rVV10. Its own record lists doubts.", "r²SCAN+rVV10": -0.89, "RPBE": -1.01, "PBEsol": -0.91}, {"member": "Sn", "note": "Its own record lists doubts.", "r²SCAN+rVV10": 1.4, "RPBE": 1.06, "PBEsol": 1.31}, {"member": "W", "note": "A reacted structure lies 3.4 eV lower in r²SCAN+rVV10. Its own record lists doubts.", "r²SCAN+rVV10": -0.35, "RPBE": -0.55, "PBEsol": -0.46}], "agreement": {"margin": 0.05, "all methods": {"on_each_member's_sign": {"agree": 8, "disagree": 0}, "on_each_pair's_order": {"agree": 24, "disagree": 1, "too_close_to_tell": 3}}, "RPBE against r²SCAN+rVV10": {"on_each_member's_sign": {"agree": 8, "disagree": 0}, "on_each_pair's_order": {"agree": 24, "disagree": 0, "too_close_to_tell": 4}, "mean_difference": -0.193, "mean_absolute_difference_as_percent_of_the_mean_size": 29.4, "mean_absolute_difference_in_changes_between_members_as_percent_of_their_mean_size": 13.0}, "PBEsol against r²SCAN+rVV10": {"on_each_member's_sign": {"agree": 8, "disagree": 0}, "on_each_pair's_order": {"agree": 24, "disagree": 1, "too_close_to_tell": 3}, "mean_difference": -0.0775, "mean_absolute_difference_as_percent_of_the_mean_size": 13.7, "mean_absolute_difference_in_changes_between_members_as_percent_of_their_mean_size": 10.7}}}, {"quantity": "binding per atom, against lone adatoms, in eV", "methods_and_checks": ["Slab DFT in our DFT code, on the lowest flat and heaped clusters that a search with learned potentials and DFT found. Each semilocal method relaxed those, and any hybrid's or VASP's values are single points. A positive binding is a gain. One that breaks or much stretches a bond of the slab counts as reacted, and is used only where no other was found, or where most clusters react. A cluster is heaped if an atom sits on top of others, or stands over 1.2 Å above one and clearly further from the slab, so an upright one counts. Any other is called flat, and can be tilted, puckered or even three-dimensional. Either may be a saddle. This method missed our own marks against measurements. In r²SCAN+rVV10, dimers' binding on metals had a median error of 47% (0.09 eV; always guessing the measured median gives 34%), too strong in 6 of 14, with the right sign in 10 of 11 changes over 0.1 eV. Lone atoms' binding, nearly all on metals, had a median error of 26% (0.53 eV; always guessing the measured median gives 15%), too strong in 21 of 26, with the right sign in 48 of 62 changes over 0.1 eV. Whether the flat cluster of six is the lower gave the observed wetting in 50 of 59 pairs, and wrongly said 'wets' in 9 and 'does not wet' in 0, while guessing that metals alone are wetted gets 50. No nitride, silica or passivated face was among these. The search can miss a form's lowest cluster, and the slab, its mesh or a sheet's cell can be too small. A search of twice the effort from another seed, on 25 random pairs whose surface mostly stays intact, ended over 0.1 eV lower for 8 of 129 structures and as much higher for 1 (by at most 1.2 eV, or 11% of that one's binding against free atoms). It found 6 forms that the first hadn't, and missed 3. With a denser mesh (and a metal one layer thicker) or a wider sheet, the binding per atom of 12 clusters of four against free atoms moved by at most 0.09 eV (2%). Heaped less flat moved by at most 0.11 eV (10% of its mean size), but for one case whose new search missed the lowest heap, by 2.0 eV."], "members": [{"member": "Al", "note": "Its own record lists doubts.", "r²SCAN+rVV10": 0.42, "RPBE": 0.41, "PBEsol": 0.45}, {"member": "In", "note": "Its own record lists doubts.", "r²SCAN+rVV10": 0.27, "RPBE": 0.17, "PBEsol": 0.27}, {"member": "Mg", "note": "A reacted structure lies 0.5 eV lower in r²SCAN+rVV10. Its own record lists doubts.", "r²SCAN+rVV10": 0.47, "RPBE": 0.47, "PBEsol": 0.48}, {"member": "Mn", "note": "A reacted structure lies 1.9 eV lower in r²SCAN+rVV10. Its own record lists doubts.", "r²SCAN+rVV10": 0.52, "RPBE": 0.52, "PBEsol": 0.6}, {"member": "Mo", "note": "A reacted structure lies 1.4 eV lower in r²SCAN+rVV10. Its own record lists doubts.", "r²SCAN+rVV10": 0.84, "RPBE": 0.79, "PBEsol": 0.88}, {"member": "Re", "note": "A reacted structure lies 3.4 eV lower in r²SCAN+rVV10. Its own record lists doubts.", "r²SCAN+rVV10": 0.87, "RPBE": 0.81}, {"member": "Sn", "note": "Its own record lists doubts.", "r²SCAN+rVV10": -0.13, "RPBE": -0.08, "PBEsol": -0.05}, {"member": "W", "note": "A reacted structure lies 3.4 eV lower in r²SCAN+rVV10. Its own record lists doubts.", "r²SCAN+rVV10": 1.42, "RPBE": 1.33, "PBEsol": 1.42}], "agreement": {"margin": 0.04, "all methods": {"on_each_member's_sign": {"agree": 8, "disagree": 0}, "on_each_pair's_order": {"agree": 26, "disagree": 0, "too_close_to_tell": 2}}, "RPBE against r²SCAN+rVV10": {"on_each_member's_sign": {"agree": 8, "disagree": 0}, "on_each_pair's_order": {"agree": 27, "disagree": 0, "too_close_to_tell": 1}, "mean_difference": -0.0325, "mean_absolute_difference_as_percent_of_the_mean_size": 7.3, "mean_absolute_difference_in_changes_between_members_as_percent_of_their_mean_size": 11.3}, "PBEsol against r²SCAN+rVV10": {"on_each_member's_sign": {"agree": 7, "disagree": 0}, "on_each_pair's_order": {"agree": 20, "disagree": 0, "too_close_to_tell": 1}, "mean_difference": 0.0343, "mean_absolute_difference_as_percent_of_the_mean_size": 5.9, "mean_absolute_difference_in_changes_between_members_as_percent_of_their_mean_size": 7.3}}}, {"quantity": "energy per atom over the bulk metal, in eV", "methods_and_checks": ["Slab DFT in our DFT code, on the lowest flat and heaped clusters that a search with learned potentials and DFT found. Each semilocal method relaxed those, and any hybrid's or VASP's values are single points. A positive binding is a gain. One that breaks or much stretches a bond of the slab counts as reacted, and is used only where no other was found, or where most clusters react. A cluster is heaped if an atom sits on top of others, or stands over 1.2 Å above one and clearly further from the slab, so an upright one counts. Any other is called flat, and can be tilted, puckered or even three-dimensional. Either may be a saddle. This method missed our own marks against measurements. In r²SCAN+rVV10, dimers' binding on metals had a median error of 47% (0.09 eV; always guessing the measured median gives 34%), too strong in 6 of 14, with the right sign in 10 of 11 changes over 0.1 eV. Lone atoms' binding, nearly all on metals, had a median error of 26% (0.53 eV; always guessing the measured median gives 15%), too strong in 21 of 26, with the right sign in 48 of 62 changes over 0.1 eV. Whether the flat cluster of six is the lower gave the observed wetting in 50 of 59 pairs, and wrongly said 'wets' in 9 and 'does not wet' in 0, while guessing that metals alone are wetted gets 50. No nitride, silica or passivated face was among these. The search can miss a form's lowest cluster, and the slab, its mesh or a sheet's cell can be too small. A search of twice the effort from another seed, on 25 random pairs whose surface mostly stays intact, ended over 0.1 eV lower for 8 of 129 structures and as much higher for 1 (by at most 1.2 eV, or 11% of that one's binding against free atoms). It found 6 forms that the first hadn't, and missed 3. With a denser mesh (and a metal one layer thicker) or a wider sheet, the binding per atom of 12 clusters of four against free atoms moved by at most 0.09 eV (2%). Heaped less flat moved by at most 0.11 eV (10% of its mean size), but for one case whose new search missed the lowest heap, by 2.0 eV."], "members": [{"member": "Al", "note": "Its own record lists doubts.", "r²SCAN+rVV10": -0.05, "RPBE": 0.0, "PBEsol": -0.03}, {"member": "Mg", "note": "A reacted structure lies 0.5 eV lower in r²SCAN+rVV10. Its own record lists doubts.", "r²SCAN+rVV10": 0.1, "RPBE": 0.16, "PBEsol": 0.06}, {"member": "Mo", "note": "A reacted structure lies 1.4 eV lower in r²SCAN+rVV10. Its own record lists doubts.", "r²SCAN+rVV10": 1.27, "RPBE": 1.06, "PBEsol": 1.21}, {"member": "Re", "note": "A reacted structure lies 3.4 eV lower in r²SCAN+rVV10. Its own record lists doubts.", "r²SCAN+rVV10": 1.48, "RPBE": 1.24, "PBEsol": 1.45}, {"member": "W", "note": "A reacted structure lies 3.4 eV lower in r²SCAN+rVV10. Its own record lists doubts.", "r²SCAN+rVV10": 1.85, "RPBE": 1.57, "PBEsol": 1.71}], "agreement": {"margin": 0.04, "all methods": {"on_each_member's_sign": {"agree": 4, "disagree": 0, "too_close_to_tell": 1}, "on_each_pair's_order": {"agree": 10, "disagree": 0}}, "RPBE against r²SCAN+rVV10": {"on_each_member's_sign": {"agree": 4, "disagree": 0, "too_close_to_tell": 1}, "on_each_pair's_order": {"agree": 10, "disagree": 0}, "mean_difference": -0.124, "mean_absolute_difference_as_percent_of_the_mean_size": 17.7, "mean_absolute_difference_in_changes_between_members_as_percent_of_their_mean_size": 18.7}, "PBEsol against r²SCAN+rVV10": {"on_each_member's_sign": {"agree": 4, "disagree": 0, "too_close_to_tell": 1}, "on_each_pair's_order": {"agree": 10, "disagree": 0}, "mean_difference": -0.05, "mean_absolute_difference_as_percent_of_the_mean_size": 6.1, "mean_absolute_difference_in_changes_between_members_as_percent_of_their_mean_size": 6.8}}}]}